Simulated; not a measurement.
{"series": "A film of wurtzite AlN (0001), 8 cation planes thick, at the polar bulk's lattice, between O-ended RuO₂(101) electrodes, polarised upwards, with one N vacancy", "what_changes": "the defect's depth, from the bottom", "about": "These values are gathered from the members' own records, and the series may have further members that aren't given here. A pair of members is compared in the methods that have both. The methods disagree on it if two put it in opposite orders, each by more than any stated margin, and it's otherwise too close to tell if one is within that margin. Signs are counted likewise. A percentage is null where the mean size is within the margin. Agreement between methods doesn't show that they're right.", "quantities": [{"quantity": "the energy to make the defect, in eV, against half of N₂", "methods_and_checks": ["Each is a shorted, periodic stack at 0 K, relaxed in r²SCAN+rVV10 in VASP from one domain, with interfaces that the learned potential PET-MAD proposed. The other methods are single points on that structure. The electrodes are strained onto the film, by amounts and in cells that can differ between members. An alloy is one ordered arrangement. A stack with an electrode of pure Fe, Co or Ni has collinear spin, and any other has no spin, even if it's magnetic. A defect can trade electrons with the electrodes, and a charged one is then a sheet of charge, which can cost more than a dilute one would. These energies have no measured values to be checked against. Faces of nearly the same energy can have very different barriers, and the search can miss a lower one. Between HfO₂, Hf₀.₅Zr₀.₅O₂ and ZrO₂ on one electrode, beyond the usual shift between those films, 30% of the barriers differed by over 0.25 eV (14% of their mean), and the worst by 2.5 eV, which can reverse the change on switching. So such a difference may come from the face that was found, and not from the film or electrode."], "members": [{"member": "in the outermost layer at the bottom face", "note": "There is one in 50 Å², and the emptied site is -0.5 Å above the bottom cation plane. It has doubts on a distorted electrode. ", "r²SCAN+rVV10": 1.78, "PBEsol": 1.56, "LDA": 1.87, "RPBE": 1.07}, {"member": "in the outermost layer at the top face", "note": "There is one in 50 Å², and the emptied site is 16.6 Å above the bottom cation plane. It has doubts on a distorted electrode. ", "r²SCAN+rVV10": 4.35, "PBEsol": 3.82, "LDA": 4.28, "RPBE": 3.27}], "agreement": {"margin": 0.05, "all methods": {"on_each_member's_sign": {"agree": 2, "disagree": 0}, "on_each_pair's_order": {"agree": 1, "disagree": 0}}, "PBEsol against r²SCAN+rVV10": {"on_each_member's_sign": {"agree": 2, "disagree": 0}, "on_each_pair's_order": {"agree": 1, "disagree": 0}, "mean_difference": -0.375, "mean_absolute_difference_as_percent_of_the_mean_size": 12.2, "mean_absolute_difference_in_changes_between_members_as_percent_of_their_mean_size": 12.1}, "LDA against r²SCAN+rVV10": {"on_each_member's_sign": {"agree": 2, "disagree": 0}, "on_each_pair's_order": {"agree": 1, "disagree": 0}, "mean_difference": 0.01, "mean_absolute_difference_as_percent_of_the_mean_size": 2.6, "mean_absolute_difference_in_changes_between_members_as_percent_of_their_mean_size": 6.2}, "RPBE against r²SCAN+rVV10": {"on_each_member's_sign": {"agree": 2, "disagree": 0}, "on_each_pair's_order": {"agree": 1, "disagree": 0}, "mean_difference": -0.895, "mean_absolute_difference_as_percent_of_the_mean_size": 29.2, "mean_absolute_difference_in_changes_between_members_as_percent_of_their_mean_size": 14.4}}}]}